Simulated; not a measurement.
{"property": "segregation of a dopant, solute or vacancy to a planar fault", "host": "GaN", "host_structure": "wurtzite", "fault": "extrinsic stacking fault on (0 0 0 1)", "guest": "In on a site of Ga, neutral", "series": ["Guests on sites of Ga at the extrinsic stacking fault on (0 0 0 1) in wurtzite GaN"], "definition": "A segregation energy is that of the cell with the guest at a site, less that with it at the reference, 13.9 Å from the fault's middle. A negative one means that the fault binds the guest. The record is for this charge alone, which needn't be the stable one.", "method": "r²SCAN, with plane waves and PAW, in a fixed periodic cell of 264 sites, in which the faults lie 29 Å apart and the guest 11.0 Å from its images. The learned potential PET-MAD, which knows no charge, relaxed 24 starts, with the guest or its neighbours pushed off each site. r²SCAN relaxed every atom, from each ideal site, shaken and without symmetry. The plane waves faded out smoothly about a cutoff of 510 eV, with Gaussian smearing of 0.01 eV, and energies are taken to zero width. The k-mesh was 2×2×1, shifted off Γ. The DFT code's search for lower electronic states ran on each final structure, and included magnetic ones. HSE06 and PBEsol repeated the main sites as single points on r²SCAN's structures, at 480 and 480 eV. The structures were scaled by 1.000 for PBEsol, which brings the pure host to that functional's own volume. There is no spin–orbit coupling, and no vibration or temperature. Neighbours are listed out to 2.37 Å, or to 1.22 times the nearest one's distance if that is more.", "known_errors": "No segregation energy has been checked against a measurement. Wider or longer cells moved ten guests' energies by 0.003 eV (3%) on average, and at most by 0.019. A search with about three times the starts, and harder shakes, changed one of 32 cases drawn at random by over 0.01 eV: an interstitial H, by 0.08. None of those guests had a lone pair.", "segregation_energy_on_the_site_nearest_the_fault's_middle_eV": {"r2SCAN": 0.01, "HSE06": 0.001, "PBEsol": 0.008}, "agreement": "Every method is within 0.01 of zero.", "lowest_site_near_the_fault": {"height_ang": -3.57, "segregation_energy_eV": {"r2SCAN": -0.002, "HSE06": -0.006, "PBEsol": 0.0}}, "sites": [{"height_ang": -0.98, "segregation_energy_eV": {"r2SCAN": 0.01, "HSE06": 0.001, "PBEsol": 0.008}, "r2SCAN": {"without_the_guest": {"stacking": "cubic", "neighbours_ang": "3 N at 1.947, 1 N at 1.953", "bader_charge_e": 1.66}, "neighbours_ang": "3 N at 2.106, 1 N at 2.116", "move_off_the_site_ang": 0.0, "bader_charge_e": 1.56, "gap_on_a_mesh_that_misses_the_band_edges_eV": 2.87}}, {"height_ang": 1.62, "segregation_energy_eV": {"r2SCAN": 0.008, "HSE06": -0.001, "PBEsol": 0.007}, "r2SCAN": {"without_the_guest": {"stacking": "cubic", "neighbours_ang": "3 N at 1.947, 1 N at 1.953", "bader_charge_e": 1.66}, "neighbours_ang": "3 N at 2.106, 1 N at 2.116", "move_off_the_site_ang": 0.0, "bader_charge_e": 1.56, "gap_on_a_mesh_that_misses_the_band_edges_eV": 2.88}}, {"height_ang": -3.57, "segregation_energy_eV": {"r2SCAN": -0.002, "HSE06": -0.006, "PBEsol": 0.0}, "r2SCAN": {"without_the_guest": {"stacking": "cubic", "neighbours_ang": "3 N at 1.946, 1 N at 1.954", "bader_charge_e": 1.66}, "neighbours_ang": "3 N at 2.106, 1 N at 2.117", "move_off_the_site_ang": 0.0, "bader_charge_e": 1.58, "gap_on_a_mesh_that_misses_the_band_edges_eV": 2.88}}, {"height_ang": 4.21, "segregation_energy_eV": {"r2SCAN": 0.011}, "r2SCAN": {"without_the_guest": {"stacking": "hexagonal", "neighbours_ang": "4 N at 1.949", "bader_charge_e": 1.66}, "neighbours_ang": "3 N at 2.106, 1 N at 2.113", "move_off_the_site_ang": 0.0, "bader_charge_e": 1.56, "gap_on_a_mesh_that_misses_the_band_edges_eV": 2.89}}, {"height_ang": 11.99, "segregation_energy_eV": {"r2SCAN": 0.0}, "r2SCAN": {"without_the_guest": {"stacking": "hexagonal", "neighbours_ang": "4 N at 1.948", "bader_charge_e": 1.67}, "neighbours_ang": "3 N at 2.106, 1 N at 2.114", "move_off_the_site_ang": 0.01, "bader_charge_e": 1.58, "gap_on_a_mesh_that_misses_the_band_edges_eV": 2.92}}, {"height_ang": -13.94, "role": "the reference", "stands_at_eV": 0.0, "r2SCAN": {"without_the_guest": {"stacking": "hexagonal", "neighbours_ang": "4 N at 1.948", "bader_charge_e": 1.67}, "neighbours_ang": "3 N at 2.106, 1 N at 2.114", "move_off_the_site_ang": 0.01, "bader_charge_e": 1.58, "gap_on_a_mesh_that_misses_the_band_edges_eV": 2.92}}], "change_in_the_fault's_energy_for_each_percent_of_those_sites_mJ_per_m2": {"about": "It's an estimate for dilute guests spread at random, with no segregation. One part sums the energies on the 4 atomic planes of Ga nearest the fault, and is uncertain by about 0.4, from the reference alone. The other is from the fault's own stress, as each per cent changes the lattice by +0.11%, taken as alike along all axes.", "r2SCAN": 1.1, "its_parts": {"from_the_sites": 0.5, "from_the_lattice": 0.6}}, "relaxation_volume_at_the_reference_from_the_cell's_pressure_r2SCAN_ang3": 7.5, "clean_fault_r2SCAN": {"energy_mJ_per_m2": 78.7, "expansion_along_the_normal_ang": 0.013, "volume_for_each_site_ang3": 11.38}, "perfect_crystal_r2SCAN": {"space_group": "P6_3mc (186)", "unstrained_cell_to_which_the_indices_refer": {"a_ang": 3.184, "b_ang": 3.184, "c_ang": 5.184, "alpha": 90.0, "beta": 90.0, "gamma": 120.0}, "bulk_modulus_at_fixed_shape_and_sites_GPa": 197, "unstrained_gap_eV": 2.37}, "structures_r2SCAN": {"about": "The atoms are those nearest the guest, in Å from it, with z along the fault's normal.", "cell_ang": [[9.551, -5.514, 0.0], [0.0, 11.029, 0.0], [0.0, 0.0, 28.526]], "at_a_height_of_-0.98_ang": ["In 0.000 0.000 0.000", "N -1.721 -0.994 -0.697", "N 0.000 1.987 -0.697", "N 1.721 -0.994 -0.697", "N 0.000 0.000 2.116", "Ga 1.607 2.794 -0.002", "Ga 3.223 -0.006 -0.002", "Ga -1.616 -2.788 -0.002", "Ga 1.616 -2.788 -0.002", "Ga -3.223 -0.006 -0.002", "Ga -1.606 2.794 -0.002", "Ga -1.617 -0.934 -2.630", "Ga 0.000 1.867 -2.630", "Ga 1.617 -0.934 -2.630", "Ga -1.609 0.929 2.638", "Ga 1.609 0.929 2.638", "Ga 0.000 -1.858 2.638"], "at_the_reference": ["In 0.000 0.000 0.000", "N -1.723 -0.995 -0.691", "N 1.723 -0.995 -0.691", "N 0.000 1.990 -0.691", "N 0.000 0.000 2.114", "N 0.000 0.000 -3.211", "Ga -1.619 -0.934 -2.621", "Ga 1.618 -0.934 -2.621", "Ga 0.000 1.869 -2.621", "Ga 1.604 2.795 0.003", "Ga 3.223 -0.008 0.003", "Ga -1.619 -2.787 0.003", "Ga 1.618 -2.787 0.003", "Ga -3.223 -0.008 0.003", "Ga -1.604 2.795 0.003", "Ga -1.610 -0.929 2.639", "Ga 1.609 -0.929 2.639", "Ga 0.000 1.859 2.639"]}, "run_times": ["r²SCAN relaxation of the perfect crystal, in the DFT code (4 atoms): 12 s on 8 vCPUs (AMD EPYC).", "r²SCAN relaxation of a fault, with single points of it and of the perfect crystal, in the DFT code (22 atoms): 70 s on 16 vCPUs (AMD EPYC).", "a search of a guest's sites and forms on the learned potential PET-MAD (264 atoms): 128 s on 16 vCPUs (AMD EPYC).", "r²SCAN runs of the wide cell without a guest, in the DFT code, 2 runs (264 atoms): 56 to 280 s each on 16 vCPUs (AMD EPYC, Intel Xeon).", "r²SCAN relaxation and single point of a guest at one site, in the DFT code, 6 runs (264 atoms): 429 to 534 s each on 16 vCPUs (AMD EPYC, Intel Xeon).", "HSE06 single points on r²SCAN's structures, in the DFT code (264 atoms): 6,527 s on 32 vCPUs (AMD EPYC 9755).", "PBEsol search for the perfect crystal's volume, in the DFT code (4 atoms): 4 s on 8 vCPUs (AMD EPYC).", "PBEsol single points on r²SCAN's structures, in the DFT code, 4 runs (264 atoms): 207 to 298 s each on 16 vCPUs (AMD EPYC, Intel Xeon)."]}